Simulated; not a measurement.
{"formula": "Rb2BO2(OH)", "space_group": "Pnma", "property": "band gap", "method": {"name": "HSE06, without phonons or spin–orbit coupling, but for the values that name the coupling", "program": "dft", "known_error": "In our tests on crystals other than halides to which it gave 4 to 6 eV, HSE06 missed 14 measured band gaps by 0.4 eV on average, nearly always too narrow, and 28 edges of absorption by as much, either way."}, "structure": {"cell": {"a": 9.387, "b": 4.394, "c": 10.964}, "sites": [["Rb", "4c", 0.0658, 0.25, 0.1167], ["Rb", "4c", 0.166, 0.25, 0.4408], ["H", "4c", 0.4334, 0.25, 0.7702], ["B", "4c", 0.1529, 0.25, 0.7538], ["O", "4c", 0.0227, 0.25, 0.68], ["O", "4c", 0.1394, 0.25, 0.8765], ["O", "4c", 0.276, 0.25, 0.6895]], "relaxed_in": "r²SCAN", "starting_structure": "a guess, made by putting other elements into another crystal's structure, and relaxing or resizing it with learned potentials"}, "values": {"band_gap_eV": 4.91, "gap_type": "direct", "valence_top_at": "Γ", "conduction_bottom_at": "Γ", "least_direct_gap_eV": 4.91, "band_gap_with_spin_orbit_eV": 4.91}, "ground_state": {"method": "r²SCAN", "program": "dft", "energy_above_hull_meV_per_atom": 0, "band_gap_eV": 3.84, "magnetic_order": "none"}, "notes_on_the_results": {"notes": ["Spin–orbit coupling doesn't change the gap in r²SCAN on this structure, and so is taken not to change HSE06's."]}, "run_times": {"this_property": ["HSE06 single point with band energies (28 atoms, 12 k-points, bands at 4 k-points): 17 s on 16 vCPUs (AMD EPYC).", "r²SCAN+SOC single point with band energies (28 atoms, 24 k-points, with a search for the band edges over many further k-points): 19 s on 16 vCPUs (AMD EPYC).", "Together these used 9.6 vCPU-minutes.", "Of these, the runs added for a study of the band edges with spin–orbit coupling (methods run: r²SCAN+SOC) used 5.1 vCPU-minutes.", "A calculation may also rest on runs that weren't added for it."]}}